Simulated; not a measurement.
{"series": "Local modes of F_S–H_i in bulk 2H-MoS₂, by charge", "what_changes": "the charge", "about": "These values are gathered from the members' own records, and the series may have further members that aren't given here. A pair of members is compared in the methods that have both. The methods disagree on it if two put it in opposite orders, each by more than any stated margin, and it's otherwise too close to tell if one is within that margin. Signs are counted likewise. A percentage is null where the mean size is within the margin. Agreement between methods doesn't show that they're right.", "quantities": [{"quantity": "the harmonic wavenumber of the highest local vibrational mode of the defect's light atoms and their neighbours, in cm⁻¹", "methods_and_checks": ["Plane-wave PAW DFT in VASP, by finite displacements, in cells of 64 to 224 sites. Each method relaxes the defect itself, on one fixed lattice. A mode counts as local only outside the host's phonon bands, so a defect with none may still vibrate faster than one whose mode lies in a gap between them. Another method's value is for the mode that is highest in r²SCAN, though it may not be that method's own highest. It's r²SCAN's value times their ratio, which may be from a smaller cell or fewer k-points. A small v is a vacancy. For modes of H, r²SCAN passed a check against 43 measured lines, mostly stretches, in Si, Ge, III–V and II–VI compounds and oxides. Taking the anharmonic fundamental where one is given, it was 3.3% off on average and 12% at worst, and its changes between defects in one host were 15% off, with the right sign in all 61 that were over 3%. Ten of those stretches have only a harmonic value, which was 5% too high on average. With the same anharmonic shifts, HSE06 was about 4% off (mostly too high), PBEsol 6% (mostly too low) and RPBE 3%."], "members": [{"member": "-1", "note": "In r²SCAN it lies 159% above the host's phonon bands. The light atom with the largest share is H (99%), which is nearest to Mo at 1.84 Å and Mo at 1.84 Å.", "r²SCAN": 1235.0, "HSE06": 1239.0, "PBEsol": 1179.0, "RPBE": 1200.0}, {"member": "0", "note": "In r²SCAN it lies 342% above the host's phonon bands. The light atom with the largest share is H (99%), which is nearest to Mo at 1.64 Å and F at 1.73 Å.", "r²SCAN": 2102.0, "HSE06": 2122.0, "PBEsol": 1993.0, "RPBE": 2029.0}], "agreement": {"margin": 10.0, "all methods": {"on_each_member's_sign": {"agree": 2, "disagree": 0}, "on_each_pair's_order": {"agree": 1, "disagree": 0}}, "HSE06 against r²SCAN": {"on_each_member's_sign": {"agree": 2, "disagree": 0}, "on_each_pair's_order": {"agree": 1, "disagree": 0}, "mean_difference": 12.0, "mean_absolute_difference_as_percent_of_the_mean_size": 0.7, "mean_absolute_difference_in_changes_between_members_as_percent_of_their_mean_size": 1.8}, "PBEsol against r²SCAN": {"on_each_member's_sign": {"agree": 2, "disagree": 0}, "on_each_pair's_order": {"agree": 1, "disagree": 0}, "mean_difference": -82.5, "mean_absolute_difference_as_percent_of_the_mean_size": 4.9, "mean_absolute_difference_in_changes_between_members_as_percent_of_their_mean_size": 6.1}, "RPBE against r²SCAN": {"on_each_member's_sign": {"agree": 2, "disagree": 0}, "on_each_pair's_order": {"agree": 1, "disagree": 0}, "mean_difference": -54.0, "mean_absolute_difference_as_percent_of_the_mean_size": 3.2, "mean_absolute_difference_in_changes_between_members_as_percent_of_their_mean_size": 4.4}}}]}